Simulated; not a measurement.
{"formula": "Rb2Hg2TeO6", "space_group": "C2/m", "property": "effective masses", "method": {"name": "r²SCAN without spin–orbit coupling or phonons, as the bare bands' conductivity masses, averaged over each edge's carriers at 300 K", "program": "The DFT code and BoltzTraP2 26.3.1"}, "notes": ["A carrier's mass is the harmonic mean over directions.", "The distance to the next band is the least at one k-point, among the states within 0.1 eV of the edge.", "Spin–orbit coupling on its heavy atoms can change the masses markedly."], "caution": "Some of these results are doubtful; see the notes after them.", "structure": {"cell": {"a": 6.096, "b": 9.862, "c": 6.935, "beta": 112.34}, "sites": [["Rb", "4g", 0, 0.1803, 0], ["Hg", "4h", 0, 0.3322, 0.5], ["Te", "2c", 0, 0, 0.5], ["O", "4i", 0.2191, 0, 0.3492], ["O", "8j", 0.1906, 0.1406, 0.685]], "relaxed_in": "r²SCAN", "starting_structure": "a guess, made by putting other elements into a known structure and scaling its cell"}, "values": {"electron_mass_mₑ": 0.39, "electron_masses_by_direction_mₑ": {"along b": 0.3, "at 7° from a": 0.35, "at 7° from the normal to the ab plane": 0.64}, "electron_density_of_states_mass_mₑ": 0.4, "effective_density_of_conduction_states_at_300_K_per_cm3": 6.2e+18, "conduction_bottom_at": "Γ", "distance_to_the_next_conduction_band_eV": 3.22, "hole_mass_mₑ": 3.4, "hole_masses_by_direction_mₑ": {"along b": 1.4, "at 5° from a": 7.9, "at 5° from the normal to the ab plane": 28}, "hole_density_of_states_mass_mₑ": 6.1, "effective_density_of_valence_states_at_300_K_per_cm3": 3.7e+20, "valence_top_at": "Γ", "distance_to_the_next_valence_band_eV": 0.41}, "ground_state": {"method": "r²SCAN", "program": "dft", "energy_above_hull_meV_per_atom": 34, "magnetic_order": "none"}, "notes_on_the_results": {"notes": ["The gap of these bands, 1.00 eV, is well under HSE06's with spin–orbit coupling, 1.92, so a light band's mass is probably too light.", "The remaining notes are on the crystal's structure and ground state.", "At its size, the gap in r²SCAN is typically 20 to 40% too narrow, by our tests, and can be under half the real one."], "on_the_method": {"known_error": "We have no test on bands as narrow as its holes', whose masses depend strongly on the functional, and whose real carriers often hop as small polarons."}}, "run_times": {"this_property": ["r²SCAN single point with band energies (11 atoms, 63 k-points, bands at 88 k-points): 29 s on 4 vCPUs (Intel Xeon).", "r²SCAN single point with band energies, 4 runs (11 atoms, 63 k-points): from 9 s (bands at 320 k-points) to 77 s (bands at 278 k-points) on 16 vCPUs, summing to 1.9 min.", "BoltzTraP2, band interpolation and Boltzmann transport (11 atoms, 2 bands, 593 irreducible k-points): 8 s on 4 vCPUs (AMD EPYC).", "Together these used 34 vCPU-minutes."]}}